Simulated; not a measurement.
{"material": "Fm-3m Pt(100) on I4₁/a SrZnF₄(001)", "family": "metals on semiconductors and insulators", "design": {"substrate": "SrZnF4", "film": "Pt", "fit": 1}, "method": "One abrupt interface between two stoichiometric slabs in vacuum, at 0 K, with the film strained to the substrate. Indices are on the axes of each space group's standard setting. Each crystal was relaxed beforehand in r²SCAN+rVV10 in VASP. The learned potential PET-MAD ranked its faces and endings, and with D3 chose the arrangement, and but for magnetic metals and some other magnets set the film's thinning and inner displacements and each slab's far face, which DFT holds as they are. r²SCAN+rVV10 in our DFT code (PAW, 480 eV, dipole correction) relaxed up to 6 Å on each side of the interface, and the same atoms of each slab alone, for up to three pairs of endings. The values are those of the pair with the highest work of separation less the cost of its two cuts, which is the potential's less what the bare slabs gain in DFT. Band edges are those of the unstrained bulk crystals in HSE06, plus any spin–orbit shift from r²SCAN in VASP, lined up by the atoms' potentials in each slab's middle, and followed to the interface along any field there.", "check_against_measurements": {"summary": "The barriers were compared with published measurements on 249 pairs, whatever face was measured and with a pair's two barriers related by its measured gap, and were 0.45 eV off for electrons and 0.53 for holes (root mean square), with the largest misses on wide gaps. Their differences between two substrates under one metal beat predicting none, though for electrons only narrowly without the gaps of over 5 eV, but those between two metals on one substrate didn't: they were 0.44 eV off against 0.38, though 70% of those measured at 0.2 eV or more had the right sign. The works were compared with those of 62 pairs, mostly from liquid drops on ceramics or glass and then raised by 28% (the median by which the solid metals' calculated surface energies exceed their liquids' measured surface tensions), and were 0.76 J/m² too high on average, most of all on nitrides, SiC and diamond, and their differences were worse than predicting none (1.04 against 0.54 J/m²). The dipole is unchecked. Where two metals' barriers were calculated to differ by 0.65 eV or more, the measured difference was typically a third of that, so a ranking of metals is the calculation's, and may not hold in real contacts. The 25 electron barriers that were calculated at 0.6 eV or less, with 1.5 eV or more for holes, were 0.5 eV too low on average. About a fifth of the library was added after this comparison: most of its magnets, ordered alloys and semimetals, every crystal of over 24 atoms, and those with Pr, Nd or a noble gas. Eleven electron barriers with those metals, seven of them Cr's, were then 0.77 eV off, or 0.43 without Cr on BN, which was 2.2 eV too low. Three more were stopped unfinished.", "properties": {"electron barrier": {"bar": "missed, with an error in a change of substrate of 0.63 eV, against a bar of 0.40 and 1.31 for predicting no change", "least_change_taken_as_resolved": "0.65 eV"}, "hole barrier": {"bar": "missed, with an error in a change of substrate of 0.80 eV, against a bar of 0.40 and 1.71 for predicting no change", "least_change_taken_as_resolved": "0.8 eV"}}, "failed": {"a barrier's change between two metals on one substrate": "an error of 0.44 eV, against a bar of 0.40 and 0.38 for predicting no change", "work of separation": "an error in a change of 1.04 J/m², against a bar of 0.45 and 0.54 for predicting no change"}}, "known_limit": "Against measurements of liquid metals on crystals with a gap, this method's works of separation did worse than predicting no change. They are those of ideal, clean faces, and can be many times the measured ones, above all on diamond, SiC and nitrides. Our DFT code often warns that a k-mesh, which is shifted off Γ, lacks the crystal's symmetry. For 107 bulk crystals with that warning, the HSE06 gaps were within 0.1 eV of VASP's. Its effect on the slabs is untested.", "warnings": ["Nothing tests how far the two crystals would react in time, or whether this interface could be grown. Other faces, endings or oxygen contents can give very different values."], "substrate": {"formula": "SrZnF4", "space_group": "I4_1/a", "lattice_lengths_A": [5.427, 5.427, 11.55], "face": "(001)", "cells_in_the_ending": 1, "outer_planes_before_relaxing": "F₂, SrZn at 1.0 Å, F₂ at 2.0 Å, F₂ at 2.9 Å", "on_the_relaxed_bare_face": "each element's outermost atom lies at a depth of 0.0 Å for F, 0.9 Å for Zn and 1.0 Å for Sr", "hse06_gap_eV": 7.66, "r2scan_rvv10_gap_without_spin_orbit_coupling_eV": 5.89, "spin_orbit_coupling_included": true, "bare_ionisation_energy_eV": 10.04, "bare_electron_affinity_eV": 2.38}, "film": {"formula": "Pt", "space_group": "Fm-3m", "lattice_lengths_A": [3.935, 3.935, 3.935], "face": "(100)", "cells_in_the_ending": 1, "outer_planes_before_relaxing": "Pt, Pt at 2.0 Å", "note": "The lattice lengths are the unstrained crystal's, and the bare levels the strained film's.", "bare_work_function_eV": 5.86}, "fit": "4 cells of Pt(100) on 1 of SrZnF₄(001), with [01-1] along [100], in 29.4 Å² and 66 atoms; the film is strained by −2.5% and −2.5% in the plane and +3.7% along its normal", "values": {"electron_barrier_eV": 2.66, "hole_barrier_eV": 5.0, "work_of_separation_J_per_m2": 0.57, "shortest_distance_across_A": 2.37, "interface_dipole_eV": 0.82}, "standard_errors": {}, "definitions": {"electron_barrier_eV": "The substrate's conduction edge less the Fermi level.", "hole_barrier_eV": "The Fermi level less the substrate's valence edge.", "work_of_separation_J_per_m2": "The energy to part the interface into two relaxed slabs, with the film still strained.", "shortest_distance_across_A": "The shortest distance between an atom of the substrate and one of the film.", "interface_dipole_eV": "How far joining raises the film's levels against the substrate's, from where a common vacuum level puts them."}, "search": ["the learned potential PET-MAD, with D3's dispersion, relaxed 32 placings, and has a work of separation of 0.57 J/m² for this one", "SrZnF₄ ends, before relaxing and in one cell of its face, in F₂, SrZn at 1.0 Å, F₂ at 2.0 Å, F₂ at 2.9 Å"], "other_endings": [], "bonding": "shortest distance across 2.37 Å (Pt–F, the film's atom first); contacts within 1.17 times their covalent radii and 0.7 Å of both atoms' shortest: Pt–Sr 6.8 per nm² at 3.63–3.78 Å", "structure": {"cell_A": [[5.427, 0.0, 0.0], [0.0, 5.427, 0.0], [0.0, 0.0, 44.8]], "symbols": "F F Sr Zn F F F F Sr Zn F F F F Sr Zn F F F F Sr Zn F F F F Sr Zn F F F F Sr Zn F F F F Sr Zn F F Pt Pt Pt Pt Pt Pt Pt Pt Pt Pt Pt Pt Pt Pt Pt Pt Pt Pt Pt Pt Pt Pt Pt Pt", "substrate_atoms": 42, "positions_from_the_learned_potential_A": [[1.06, 4.15, 6.66], [4.37, 1.28, 6.66], [2.71, 2.71, 7.61], [5.43, 5.43, 7.56], [4.06, 4.49, 8.56], [1.38, 0.93, 8.56], [1.4, 3.59, 9.53], [4.04, 1.83, 9.52], [2.71, 5.42, 10.49], [5.43, 2.71, 10.5], [4.53, 4.09, 11.49], [0.9, 1.33, 11.49], [3.62, 1.35, 12.39], [1.8, 4.08, 12.39], [0.0, 0.0, 13.39], [2.71, 2.71, 13.39], [1.35, 1.8, 14.39], [4.08, 3.62, 14.39], [4.08, 0.91, 15.27], [1.35, 4.52, 15.27], [0.0, 2.71, 16.28], [2.71, 0.0, 16.28], [1.8, 1.37, 17.28], [3.62, 4.06, 17.28], [0.91, 4.06, 18.16], [4.52, 1.37, 18.16], [2.71, 2.71, 19.16], [0.0, 0.0, 19.16], [4.06, 4.52, 20.17], [1.37, 0.91, 20.17], [1.39, 3.61, 21.11], [4.06, 1.81, 21.06], [2.72, 0.01, 22.04], [5.42, 2.7, 22.05], [4.54, 4.08, 23.07], [0.97, 1.4, 23.08], [3.72, 1.33, 23.9], [1.87, 4.21, 24.06], [0.02, 0.05, 25.0], [2.82, 2.75, 24.8], [1.54, 1.73, 25.79], [4.31, 3.49, 25.77], [0.06, 2.62, 38.14], [4.13, 3.97, 36.16], [0.06, 2.61, 34.12], [4.12, 3.99, 32.09], [5.42, 2.63, 30.07], [3.96, 4.06, 28.01], [2.78, 2.62, 38.14], [1.42, 3.97, 36.16], [2.78, 2.61, 34.12], [1.4, 3.96, 32.1], [2.71, 2.61, 30.07], [1.28, 3.93, 28.08], [0.06, 5.33, 38.14], [4.13, 1.26, 36.16], [0.06, 5.33, 34.12], [4.13, 1.27, 32.1], [0.04, 5.35, 30.05], [4.07, 1.32, 28.08], [2.78, 5.33, 38.14], [1.42, 1.26, 36.16], [2.78, 5.33, 34.12], [1.42, 1.24, 32.09], [2.75, 5.31, 30.04], [1.34, 1.19, 28.04]], "relaxed_positions_A": [[1.06, 4.15, 6.66], [4.37, 1.28, 6.66], [2.71, 2.71, 7.61], [5.43, 5.43, 7.56], [4.06, 4.49, 8.56], [1.38, 0.93, 8.56], [1.4, 3.59, 9.53], [4.04, 1.83, 9.52], [2.71, 5.42, 10.49], [5.43, 2.71, 10.5], [4.53, 4.09, 11.49], [0.9, 1.33, 11.49], [3.62, 1.35, 12.39], [1.8, 4.08, 12.39], [0.0, 0.0, 13.39], [2.71, 2.71, 13.39], [1.35, 1.8, 14.39], [4.08, 3.62, 14.39], [4.08, 0.91, 15.27], [1.35, 4.52, 15.27], [0.0, 2.71, 16.28], [2.71, 0.0, 16.28], [1.8, 1.37, 17.28], [3.62, 4.06, 17.28], [0.91, 4.06, 18.16], [4.52, 1.37, 18.16], [2.71, 2.71, 19.16], [0.0, 0.0, 19.16], [4.06, 4.52, 20.17], [1.37, 0.91, 20.17], [1.38, 3.6, 21.08], [4.07, 1.8, 21.03], [2.71, 0.01, 22.05], [5.41, 2.71, 22.06], [4.56, 4.14, 23.02], [0.96, 1.4, 23.07], [3.71, 1.36, 23.86], [1.85, 4.2, 24.05], [-0.01, 0.05, 24.98], [2.78, 2.74, 24.84], [1.56, 1.64, 25.77], [4.3, 3.49, 25.7], [0.08, 2.63, 38.21], [4.15, 3.98, 36.22], [0.08, 2.63, 34.19], [4.15, 3.99, 32.15], [5.5, 2.62, 30.12], [4.13, 4.01, 28.1], [2.8, 2.63, 38.21], [1.44, 3.98, 36.22], [2.8, 2.63, 34.19], [1.44, 3.97, 32.15], [2.79, 2.62, 30.13], [1.43, 3.96, 28.14], [0.08, 5.34, 38.21], [4.15, 1.27, 36.22], [0.08, 5.34, 34.19], [4.15, 1.28, 32.15], [0.08, 5.34, 30.13], [4.13, 1.27, 28.15], [2.8, 5.34, 38.21], [1.44, 1.27, 36.22], [2.8, 5.34, 34.19], [1.44, 1.26, 32.15], [2.79, 5.33, 30.13], [1.41, 1.22, 28.1]], "largest_force_eV_per_A": 0.017}, "run_times": ["structure search with the learned potential PET-MAD and D3 (66 atoms): 81 s on 16 vCPUs (Intel Xeon).", "r²SCAN+rVV10 potentials and edges of a bulk crystal in our DFT code (12 atoms): 11 s on 16 vCPUs (Intel Xeon).", "HSE06 band edges of a bulk crystal in our DFT code (12 atoms): 19 s on 16 vCPUs (AMD EPYC).", "r²SCAN+rVV10 relaxation of a slab in our DFT code, 3 runs (24 to 66 atoms): 24 to 208 s each on 16 vCPUs (AMD EPYC).", "r²SCAN+rVV10 single point of a slab in our DFT code, 3 runs (24 to 66 atoms): 20 to 185 s each on 16 vCPUs (AMD EPYC, Intel Xeon)."]}